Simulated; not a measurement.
{"formula": "Cm(CO3)F", "space_group": "P-62m", "property": "magnetic ordering temperature, exchange couplings and magnons", "method": {"name": "r²SCAN fit to collinear orders' energies, with a classical Monte Carlo", "program": "The DFT code and UppASD 6.0.2", "known_error": "Our tests had too few crystals with such spins to give its error."}, "notes": ["The couplings are from the energies of collinear orders, with the relaxed crystal held. 14 runs were made, in cells of up to 36 atoms. The k-meshes have 24 to 80 points.", "The Curie–Weiss temperature is much rougher than an ordering temperature, and can have the wrong sign where couplings compete.", "With the same couplings, quantum spins S would have mean-field and Curie–Weiss temperatures (S + 1)/S times as large as these classical ones.", "The remaining notes are on the crystal's structure and ground state.", "Nearly all the compounds of Cm from which the hull is built are copies of like elements' compounds, so a missing competing phase is likelier than usual.", "The gap in r²SCAN is typically 20 to 30% too narrow, by our tests.", "With spin–orbit coupling a gap in r²SCAN is usually too narrow, so it needn't be nearer the real one than the gap without.", "r²SCAN can choose the wrong magnetic order, or give one to a crystal that really has none."], "caution": "Some of these results are doubtful; see the notes after them.", "values": {"neel_temperature_K": null}, "structure": {"cell": {"a": 7.102, "c": 4.84}, "sites": [["Cm", "3f", 0.3249, 0, 0], ["C", "3g", 0.6045, 0, 0.5], ["O", "3g", 0.4225, 0, 0.5], ["O", "6i", 0.6901, 0, 0.268], ["F", "1a", 0, 0, 0], ["F", "2c", "1/3", "2/3", 0]], "relaxed_in": "r²SCAN", "starting_structure": "a guess, made by putting other elements into another crystal's structure, with its cell estimated from like compounds, by learned potentials and a fit to DFT's volumes"}, "ground_state": {"method": "r²SCAN", "program": "dft", "energy_above_hull_meV_per_atom": 0, "magnetic_order": "antiferromagnetic"}, "notes_on_the_results": {"notes": ["Because of the f moments of Cm, none of the figures below is given as a value.", "They are fitted to E = −Σ J e·e over pairs of unit vectors, so a positive J favours parallel spins. There are 7 couplings, out to 7.1 Å, which take in those of longer bonds. The fit misses the energies by 0.00 meV per spin, where those energies span 1.2 meV per spin. The spins are Cm 7.0 μB, by the orders' net moments. Spin–orbit coupling is left out, and the functional describes the f moments of Cm badly, so what follows may be far from the truth.", "The chief couplings in meV, each with the first atom's number of such neighbours and how their spins lie: Cm–Cm +0.42 (2 at 4.00 Å, parallel), +0.02 (4 at 4.15 Å, parallel), −0.30 (2 at 4.84 Å, opposed), 0.00 (4 at 6.28 Å, opposed), 0.00 (8 at 6.38 Å, opposed), 0.00 (6 at 7.10 Å, parallel).", "All of one atom's couplings add up to: Cm +1.56 meV. In such a sum each counts as positive where it favours this order. In the model, parallel spins lie 0.64 meV per spin above this order, with the structure held.", "In the model this order is stable against every small turn, so no spiral, canting or other order lies lower.", "In a classical Monte Carlo (UppASD) it orders at 3.2 K, against 6.0 K in mean field. The Curie–Weiss temperature is +1.1 K for these classical spins.", "Magnons, by UppASD's linear spin-wave theory without anisotropy: their band is 0.58 meV wide, and long waves travel at 0.13 km/s in the fastest direction and 0.06 in the slowest.", "The remaining notes are on the crystal's structure and ground state.", "The ground state's band edges weren't searched for again with spin–orbit coupling, so its gap with that may be too wide."]}, "run_times": {"this_property": ["r²SCAN single point, 5 runs (36 atoms, spin-polarised): from 16 s to 59 s (both of those: 48 k-points) on 16 vCPUs (Intel Xeon), summing to 3.2 min.", "r²SCAN single point, 9 runs (spin-polarised): from 27 s (18 atoms, 80 k-points) to 1.9 min (36 atoms, 24 k-points) on 4 vCPUs, summing to 11 min.", "UppASD, classical Heisenberg Monte Carlo temperature scan with the model's ground state and spin waves (6 spins and 78 couplings per cell, supercells of some thousands of spins): 19 s on 16 vCPUs (Intel Xeon).", "Together these used 1.7 vCPU-hours."]}}